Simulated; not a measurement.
{"property": "ideal tensile strength", "host": "BP", "host_structure": "zinc-blende", "load": "tension along [1 0 0]", "series": ["Ideal strengths of zinc-blende BP", "The ideal strength of zinc-blende crystals in tension along [1 0 0]"], "definition": "The crystal is stretched along [1 0 0], which is z, with its atoms and the other five stresses relaxed. The x axis is along [0 1 0]. The ideal strength is the first peak of the true stress against the engineering strain, along a path that keeps the cell's periodicity and the symmetry that the load leaves. It is an upper bound for a crystal with no defects, and real ones usually fail far below it.", "method": "r²SCAN, PBEsol and RPBE each relaxed the crystal and followed its own path, in VASP 6.6.1 (a patched build), in a cell of 2 atoms with 10,648 k-points and Gaussian smearing of 0.1 eV. All values are from plane waves to 600 eV and the PAW datasets B_GW and P_h. Stresses were corrected for the basis's Pulay stress. An optimiser of ours relaxed whatever the load's symmetry leaves free, until what was left should change the stress by about 1% or 0.02 GPa, though a point, even the peak, can be some 6% high where the crystal is about to give way. The highest point was then nudged, within that symmetry, and relaxed again more tightly. A fall of under 2% or 0.03 GPa isn't counted as a peak. The peak is the highest calculated point, so its strain can be off by half a step, and its stress can be about 2% low. HSE06 is a single point at r²SCAN's peak, on 216 k-points. Its stress is the slope of its energy along that path, with r²SCAN's change to the finer mesh added, so it only estimates its own peak. The runs had no spin, and at the highest stress a start from parallel moments found no lower state. r²SCAN's path was tested near its highest stress, and further back if it was unstable there. The test took the phonons by finite displacements (Phonopy), at the 16 wavevectors of a supercell of 32 atoms with 108 k-points, and long waves in every direction from the elastic constants under that stress. It misses instabilities at other wavevectors, and any that has healed by that strain. Wavevectors are in the conventional cell's reciprocal vectors. Gaps are those on the k-mesh. There is no spin–orbit coupling, zero-point motion or temperature.", "known_errors": "On the cases calculated so far, the main method missed its check against published measurements, most of them taken from abstracts or at second hand: the limit in tension should be at least the strength of the best whiskers, nanowires and sheets, and was 2.4 times that at the median of 31 axes. But it was over 10% below in 5, mostly fcc metals along [1 1 0], whose measurements are themselves doubtful. Over all, the order was right in 84% of the pairs whose measurements differ by over 30%. In a sample of cases, a finer k-mesh with less smearing moved most peaks by under 1%, but several metals' by up to 7%. Where a curve pauses, the mesh can also decide whether that pause counts as the first peak, and so change the value severalfold. Single points in a second code, our DFT code, on the same structures gave most peak stresses within 2%, and all over 1 GPa within 6%. Where PBEsol's peak was estimated in the same way as HSE06's, as a test, it missed that functional's own by 1% at the median, but by over 10% in a few cases.", "peak_stress_GPa": {"r2SCAN": 72.5, "PBEsol": 70.0, "RPBE": 65.4, "HSE06": 80.3}, "agreement": "The methods span 14.9 GPa, or 21% of their mean size.", "strain_at_the_peak_percent": {"r2SCAN": 35.0, "PBEsol": 35.0, "RPBE": 35.0}, "how_the_path_ends": {"r2SCAN, PBEsol and RPBE": "The stress passes through a smooth peak."}, "earlier_instability": "In r²SCAN the path becomes unstable at about 29.5% strain and 70.4 GPa, which is 97% of its highest stress, by a long elastic wave that runs along about (1, 0, 0) in x, y and z and moves the atoms along (0, 0, 1). Beyond that the crystal would leave this path. It may fail there, or turn into a less symmetric form that carries more, which wasn't followed.", "peak_stress_over_modulus_under_this_load_r2SCAN": 0.215, "unstrained_crystal": {"space_group": "F-43m (216)", "conventional_cell_to_which_the_indices_refer": {"r2SCAN": {"a_ang": 4.535}, "PBEsol": {"a_ang": 4.521}, "RPBE": {"a_ang": 4.572}}, "modulus_under_this_load_from_the_elastic_constants_r2SCAN_GPa": 338, "the_same_from_a_parabola_through_the_path's_first_three_points_r2SCAN_GPa": 338, "structure_r2SCAN": {"cell_ang": [[2.267, 2.267, 0.0], [0.0, 2.267, 2.267], [2.267, 0.0, 2.267]], "atoms_ang": ["B 0.000 0.000 0.000", "P 1.134 1.134 1.134"]}}, "path_r2SCAN": {"columns": ["strain_percent", "stress_GPa", "energy_meV_per_atom", "volume_change_percent", "strain_along_x_percent", "strain_along_y_percent", "the_B–P_bond_that_stretches_most_ang", "gap_eV"], "rows": ["0.0 | 0.0 | 0.0 | 0.0 | 0.0 | 0.0 | 1.964 | 1.41", "1.0 | 3.37 | 1.2 | 0.7 | -0.2 | -0.2 | 1.968 | 1.33", "2.5 | 8.41 | 7.7 | 1.7 | -0.4 | -0.4 | 1.975 | 1.21", "5.0 | 16.7 | 30.3 | 3.6 | -0.7 | -0.7 | 1.988 | 1.02", "7.5 | 24.7 | 67.5 | 5.6 | -0.9 | -0.9 | 2.002 | 0.85", "10.0 | 32.3 | 118.4 | 7.7 | -1.1 | -1.1 | 2.018 | 0.69", "12.5 | 39.4 | 182.2 | 9.9 | -1.2 | -1.2 | 2.034 | 0.54", "15.0 | 46.0 | 258.2 | 12.1 | -1.3 | -1.3 | 2.051 | 0.4", "17.5 | 52.0 | 345.4 | 14.6 | -1.2 | -1.2 | 2.069 | 0.27", "20.0 | 57.4 | 442.6 | 17.3 | -1.2 | -1.2 | 2.089 | 0.16", "22.5 | 62.0 | 549.0 | 20.0 | -1.0 | -1.0 | 2.109 | 0.06", "25.0 | 65.9 | 663.3 | 23.0 | -0.8 | -0.8 | 2.13 | 0.0", "27.5 | 68.9 | 784.4 | 26.1 | -0.6 | -0.6 | 2.152 | 0.0", "30.0 | 70.8 | 910.6 | 29.0 | -0.4 | -0.4 | 2.173 | 0.0", "32.5 | 72.0 | 1039.8 | 31.6 | -0.3 | -0.3 | 2.193 | 0.0", "35.0 | 72.5 | 1170.3 | 33.8 | -0.5 | -0.5 | 2.211 | 0.0", "37.5 | 72.0 | 1300.7 | 36.3 | -0.4 | -0.4 | 2.231 | 0.0", "40.0 | 70.8 | 1428.7 | 37.5 | -0.9 | -0.9 | 2.246 | 0.0"]}, "tests_of_stability_r2SCAN": {"columns": ["strain_percent", "lowest_phonon", "stiffness_of_the_softest_long_wave_GPa"], "rows": ["20.0 | 6.99 THz at q = (0, 0.5, -0.5) | 61.3", "27.5 | 4.67 THz at q = (0, 1, 0) | 21.9", "30.0 | 1.99 THz at q = (0, 1, 0) | -5.6"]}, "path_PBEsol_strain_percent_and_stress_GPa": "0.0 0.0; 1.0 3.17; 2.5 7.92; 5.0 15.8; 7.5 23.5; 10.0 30.9; 12.5 37.9; 15.0 44.4; 17.5 50.4; 20.0 55.7; 22.5 60.4; 25.0 64.5; 27.5 67.3; 30.0 68.9; 32.5 69.9; 35.0 70.0; 37.5 68.7; 40.0 66.6", "path_RPBE_strain_percent_and_stress_GPa": "0.0 0.0; 1.0 3.08; 2.5 7.69; 5.0 15.2; 7.5 22.6; 10.0 29.5; 12.5 36.0; 15.0 42.1; 17.5 47.6; 20.0 52.4; 22.5 56.6; 25.0 60.0; 27.5 62.5; 30.0 64.2; 32.5 65.1; 35.0 65.4; 37.5 64.7; 40.0 63.2", "at_the_highest_stress_r2SCAN": {"space_group": "I-4m2 (119)", "stresses_xx_yy_zz_yz_xz_xy_GPa_tension_positive": [0.01, 0.01, 72.5, 0.0, 0.0, 0.0], "bonds_in_the_cell_with_their_lengths_unstrained_and_here_ang": ["4 B–P: 1.96 to 2.21"], "structure": {"cell_ang": [[2.257, 2.257, 0.0], [0.0, 2.257, 3.061], [2.257, 0.0, 3.061]], "atoms_ang": ["B 0.000 0.000 0.000", "P 1.128 1.128 1.530"]}}, "gaps_there_on_HSE06's_mesh_eV": {"HSE06": 0.0, "r2SCAN": 0.0}, "run_times": ["r²SCAN relaxation of the crystal, in VASP (2 atoms): 64 s on 16 vCPUs (AMD EPYC).", "r²SCAN relaxations along the path, in VASP (2 atoms): 543 s on 16 vCPUs (AMD EPYC).", "r²SCAN single point at the peak, and a trial of moments, in VASP (2 atoms): 152 s on 16 vCPUs (AMD EPYC).", "HSE06 single point at the peak, in VASP (2 atoms): 101 s on 32 vCPUs (Intel Xeon).", "r²SCAN single point at the peak, in VASP (2 atoms): 7 s on 16 vCPUs (AMD EPYC).", "r²SCAN phonons and stiffness of the unstrained crystal, in VASP (32 atoms): 982 s on 32 vCPUs (Intel Xeon).", "r²SCAN phonons and stiffness of the strained crystal, in VASP, 3 runs (32 atoms): 505 to 764 s each on 32 vCPUs (AMD EPYC, Intel Xeon).", "PBEsol relaxation of the crystal, in VASP (2 atoms): 12 s on 16 vCPUs (AMD EPYC).", "PBEsol relaxations along the path, in VASP (2 atoms): 226 s on 16 vCPUs (Intel Xeon).", "RPBE relaxation of the crystal, in VASP (2 atoms): 17 s on 16 vCPUs (AMD EPYC).", "RPBE relaxations along the path, in VASP (2 atoms): 230 s on 16 vCPUs (Intel Xeon)."]}